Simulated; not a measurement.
{"formula": "Sc13Ni6In", "space_group": "R-3m", "property": "plasma frequency and Fermi velocity", "method": {"name": "r²SCAN", "program": "The DFT code and BoltzTraP2 26.3.1", "known_error": "In our tests on 28 metals, its plasma frequencies missed the measured ones by 13% in the median and were mostly too high, most of all in the magnets Fe and FeSn, at 1.7 and 2.6 times the measured."}, "notes": ["BoltzTraP2 interpolated the bands from 489 irreducible k-points. The sums over the Fermi surface are at 300 K, without spin–orbit coupling. The plasma frequency is Drude's, unscreened. All electrons are taken to have one mean free path λ, which isn't calculated. Correlations that make electrons heavier are left out."], "values": {"plasma_frequency_eV": 1.52, "rms_fermi_velocity_1e5_m_per_s": 1.34, "resistivity_times_mean_free_path_1e-16_ohm_m2": 31.3, "lowest_plasma_frequency_eV": 1.12, "highest_plasma_frequency_eV": 1.68, "resistivity_times_mean_free_path_along_best_axis_1e-16_ohm_m2": 25.9, "resistivity_times_mean_free_path_along_worst_axis_1e-16_ohm_m2": 53.8}, "structure": {"cell": {"a": 8.703, "c": 17.566}, "sites": [["Sc", "3a", 0, 0, 0], ["Sc", "18h", 0.126, 0.874, 0.2066], ["Sc", "18h", 0.1276, 0.8724, 0.6416], ["Ni", "18h", 0.1251, 0.8749, 0.8978], ["In", "3b", 0, 0, 0.5]], "relaxed_in": "r²SCAN", "starting_structure": "a guess, made by putting other elements into another crystal's structure, and relaxing or resizing it with learned potentials"}, "ground_state": {"method": "r²SCAN", "program": "dft", "energy_above_hull_meV_per_atom": 0, "magnetic_order": "none"}, "notes_on_the_results": {"notes": ["The plasma frequency is 1.68 eV in the ab plane and 1.12 along c, with a root mean square of 1.52. On their own k-mesh, these sums have 0.94 states per eV and atom at the Fermi level.", "The resistivity times λ is 25.9 × 10⁻¹⁶ Ω m² in the ab plane and 53.8 along c, with a harmonic mean of 31.3."]}, "run_times": {"this_property": ["r²SCAN single point with band energies, 7 runs (20 atoms, 5×5×5 k-mesh): from 10 s (bands at 31 k-points) to 77 s (bands at 320 k-points) on 16 vCPUs, summing to 5.0 min.", "BoltzTraP2, band interpolation and Boltzmann transport, 4 runs (20 atoms, 11 bands): from 3 s (31 irreducible k-points) to 6 s (489 irreducible k-points) on 4 vCPUs (AMD EPYC), summing to 15 s.", "Together these used 80 vCPU-minutes."]}}